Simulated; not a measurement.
{"property": "how strain changes a point defect's energies", "host": "α-quartz", "formula": "SiO2", "defect": "Sn on a site of Si paired with a vacancy of O", "symbol": "Sn_Si–v_O", "method": "Plane-wave PAW DFT, in a supercell of 144 sites with one k-point away from Γ, Gaussian smearing of 0.01 eV and no symmetry, at 0 K and without vibrations, dispersion or spin–orbit coupling. Each charge starts from its own lowest site, structure and spin, which a search of many sites, rebonded shapes and random moves had found in r²SCAN and HSE06, without strain and with an older build. HSE06 relaxed the atoms to 0.005 eV/Å without strain, and to 0.01 at each strain of the series. DD-r²SCAN and r²SCAN each moved the atoms again, without strain. Each method has its own lattice and elastic constants, and its cutoff's middle is 510 eV in HSE06, 570 eV in DD-r²SCAN and 570 eV in r²SCAN. DD-r²SCAN is a dielectric-dependent global hybrid on r²SCAN, whose 41.7% of exact exchange is the inverse of r²SCAN's optical permittivity. G₀W₀ gives only the slope of the host's gap, on r²SCAN's orbitals and lattice and among 4×4×2 k-points, and warned that its gap or screening isn't converged. Each relaxed cell was searched for lower electronic states, with an open shell's net spin held. A strained one starts from the unstrained structure and magnetic order, so another form may come lower under strain. Dipoles come from the stress less the perfect supercell's, averaged over the defect's own symmetry. Charged formation energies have Kumagai and Oba's correction, with r²SCAN's static permittivity and its slope in the strain. Their dipoles take the band edge's own slope, in place of the program's estimated offset.", "known_error": "Against measurements, and as a share of their mean size, HSE06 missed the volumes of 12 dopants in Si, Ge, GaAs and diamond by 20% on average, the pressure shifts of 16 levels in Si, Ge, GaAs and InP by 19%, and the traceless dipoles of 6 defects in Si and diamond by 26%, with every clear sign right. Most of those levels' shifts are largely the band's own. No other host was checked, and so no oxide or nitride.", "definitions": "Strain and stress are positive in tension. The conventional cell's a lies along x and its b in the plane of x and y, and tensors are listed as xx, yy, zz, yz, xz and xy. The elastic dipole is minus the formation energy's slope in the strain, with the atoms' chemical potentials fixed. The relaxation volume is that energy's slope in the pressure, where 1 Å³ is 6.24 meV/GPa. It's the crystal's change of volume at a fixed number of sites. An atom's listed neighbours are only its nearest, and may leave out bonds that are over about a tenth longer. So these volumes and the series leave out the new site that a vacancy's atom may take elsewhere, which its formation volume and enthalpy would include. A charged defect's values depend on where its electrons go, and have the Fermi level tied to the valence band's top unless they name the conduction band. Where a strain splits either edge, dipoles and slopes take its mean, while the series takes the highest valence state and the lowest conduction one. Under biaxial strain the crystal is a film on the named plane with a free face, and under uniaxial stress a bar along the named direction with free sides, both by linear elasticity. Planes or directions that are alike in HSE06 are listed apart where another method tells them apart. They may be alike only by chance. Otherwise that method's state has less symmetry, or a slight distortion was averaged away in HSE06, and then which of them is singled out is arbitrary. Slopes are for the printed orientation under each equivalent plane or direction. The series takes at each sign the one that lowers the energy most, as if the defect could turn. Each charge is oriented and turned by itself, so the difference of two charges' printed slopes needn't be a level's. The values hold only for the printed form and its copies under the host's symmetry. Any form on an unlike site or along an unlike bond wasn't strained, though it can lie close in energy and have slopes of the other sign.", "notes": ["In this host relaxation volumes, and the slopes that follow from them, can depend on the supercell's size. In r²SCAN a larger supercell changed 5 of 14 tested states' relaxation volumes in this host by 12 to 26%.", "A charged state's volume from the pressure series' energies is rough in this host. A level that involves a strongly relaxed state can depend on the cell. ", "By the search it can also take the charge -2 and +2, at which it wasn't strained.", "All the methods share a supercell and k-point that needn't have the host's symmetry. Where an unpaired electron has nearly equal orbitals to choose from, that can pick one or turn the dipole."], "host_crystal": {"space_group": "P3_221", "a_b_c_Å": {"HSE06": [4.982, 4.982, 5.467], "DD-r²SCAN": [4.904, 4.904, 5.392], "r²SCAN": [4.919, 4.919, 5.416]}, "volume_per_atom_Å3": {"HSE06": 13.06, "DD-r²SCAN": 12.48, "r²SCAN": 12.61}, "bulk_modulus_GPa": {"HSE06": 32, "DD-r²SCAN": 36, "r²SCAN": 38}, "elastic_constants_in_HSE06_GPa": {"C11": 87, "C12": -3, "C13": 7, "C14": 20, "C24": -20, "C33": 94, "C44": 55, "C56": 20, "C66": 45}, "band_gap_eV": {"HSE06": 7.7, "DD-r²SCAN": 10.63, "r²SCAN": 6.61}, "gap_under_pressure_meV_per_GPa": {"HSE06": 105.0, "DD-r²SCAN": 129.0, "r²SCAN": 93.1, "G₀W₀": 77.2}, "dipole_to_add_per_unit_charge_for_the_conduction_band_in_HSE06_eV": [3.5, 3.5, 3.0, 0.0, 0.0, 0.0]}, "states": [{"charge": 0, "net_spin_μB": 0, "structure_in_HSE06": {"point_group_within_0.1_Å": "1", "in_words": "One Sn has 3 O at 1.94 to 1.95 Å and 1 Si at 2.60 Å, and lies 0.49 Å from a site of Si, which in the perfect crystal has 4 neighbours at a mean 1.61 Å. A site of O, which in the perfect crystal has 2 neighbours at a mean 1.61 Å, is empty, with 1 Sn at 1.12 Å and 1 Si at 1.59 Å from its middle. The host's other largest moves are O by 0.34 Å.", "nearest_atoms_Å": ["Sn -0.53 -0.05 -0.20", "Si 1.51 -0.37 1.38", "O -1.35 1.49 -1.05", "O -2.00 -0.71 0.90", "O -0.72 -1.30 -1.69"]}, "Bader_charges_and_volumes_in_HSE06": "Sn +1.83 e and 19.2 Å³; the perfect host's O -1.68 e and 18.2 Å³; the perfect host's Si +3.35 e and 2.7 Å³", "elastic_dipole_eV": {"HSE06": [-0.8, 1.7, 1.1, -1.7, -3.7, -2.4], "DD-r²SCAN": [-0.3, 1.4, 1.3, -2.0, -3.8, -2.2], "r²SCAN": [-0.1, 1.2, 1.4, -1.8, -3.6, -1.7]}, "relaxation_volume_Å3": {"HSE06": 3.1, "DD-r²SCAN": 3.5, "r²SCAN": 3.4}, "slopes_of_the_formation_energy": {"meV_per_%_of_biaxial_strain": {"(0 0 1)": {"HSE06": -7, "DD-r²SCAN": -9, "r²SCAN": -8}}, "meV_per_%_of_strain_under_uniaxial_stress": {"[1 0 0]": {"HSE06": 3, "DD-r²SCAN": -3, "r²SCAN": -2}, "[1 1 0]": {"HSE06": 3, "DD-r²SCAN": 3, "r²SCAN": 2}, "[0 1 0]": {"HSE06": -16, "DD-r²SCAN": -13, "r²SCAN": -11}}}}, {"charge": -1, "net_spin_μB": 1, "structure_in_HSE06": {"point_group_within_0.04_Å": "1", "in_words": "One Sn has 3 O at 2.03 to 2.05 Å and 1 Si at 2.73 Å, and lies 0.64 Å from a site of Si, which in the perfect crystal has 4 neighbours at a mean 1.61 Å. A site of O, which in the perfect crystal has 2 neighbours at a mean 1.61 Å, is empty, with 1 Sn at 1.08 Å and 1 Si at 1.70 Å from its middle. The host's other largest moves are O by 0.60 Å, O by 0.42 Å and O by 0.38 Å. The largest moments, in μB, are 0.39 on Sn and 0.28 on Si.", "nearest_atoms_Å": ["Sn 0.30 -0.39 0.25", "Si -1.31 0.94 -1.50", "O 0.32 -2.02 -0.96", "O -0.80 -1.40 1.62", "O 2.16 -1.00 0.86", "O -2.36 0.08 -2.41", "O 4.49 -1.55 1.75"]}, "Bader_charges_and_volumes_in_HSE06": "Sn +1.59 e and 22.1 Å³", "elastic_dipole_eV": {"HSE06": [5.9, -1.6, 2.5, 3.1, 1.6, 0.2], "DD-r²SCAN": [5.6, -0.6, 2.8, 3.2, 2.0, 0.1], "r²SCAN": [5.2, 0.3, 2.9, 2.7, 1.9, 0.2]}, "relaxation_volume_Å3": {"HSE06": 11.2, "DD-r²SCAN": 11.5, "r²SCAN": 11.6}, "relaxation_volume_with_the_Fermi_level_at_the_conduction_band_Å3": {"HSE06": -5.6, "DD-r²SCAN": -9.2, "r²SCAN": -3.3}, "slopes_of_the_formation_energy": {"meV_per_%_of_biaxial_strain": {"(0 0 1)": {"HSE06": -39, "DD-r²SCAN": -45, "r²SCAN": -48}}, "meV_per_%_of_strain_under_uniaxial_stress": {"[1 0 0]": {"HSE06": -46, "DD-r²SCAN": -42, "r²SCAN": -39}, "[1 1 0]": {"HSE06": -1, "DD-r²SCAN": -2, "r²SCAN": -7}, "[0 1 0]": {"HSE06": -9, "DD-r²SCAN": -14, "r²SCAN": -15}}}}], "levels": [{"transition": "(0/-1)", "above_the_valence_band_eV": {"HSE06": 6.39, "DD-r²SCAN": 8.27, "r²SCAN": 5.45}, "growth_of_its_distance_from_the_valence_band_meV_per_GPa": {"HSE06": 50, "DD-r²SCAN": 50, "r²SCAN": 51}, "growth_of_its_distance_from_the_conduction_band_meV_per_GPa": {"HSE06": 55, "DD-r²SCAN": 79, "r²SCAN": 42}}], "agreement_of_the_methods": "Each of the defect's volumes and slopes has 3 methods. Of the 10 that aren't close to zero, they agree on every sign, and their range is a median 22% of the largest size. They agree on the order of the charges' volumes.", "series_in_HSE06": {"hydrostatic_pressure": {"volume_change_%": [-1.5, 0.0, 1.5], "pressure_GPa": [0.52, 0.0, -0.45], "band_gap_eV": [7.754, 7.702, 7.649], "charge_0": {"change_in_formation_energy_meV": [10, 0, -9], "mean_distance_from_Sn_to_its_3_nearest_O_Å": [1.948, 1.948, 1.948], "mean_distance_from_an_empty_site_of_O_to_its_neighbours_Å": [1.355, 1.352, 1.348]}, "charge_-1": {"change_in_formation_energy_meV": [34, 0, -35], "mean_distance_from_Sn_to_its_3_nearest_O_Å": [2.035, 2.035, 2.035], "mean_distance_from_an_empty_site_of_O_to_its_neighbours_Å": [1.389, 1.39, 1.39]}, "(0/-1)_above_the_valence_band_eV": [6.41, 6.385, 6.359]}, "biaxial_strain_on_(0 0 1)": {"strain_%": [-2.0, -1.0, 0.0, 1.0, 2.0], "stress_GPa": [-1.82, -0.88, 0.0, 0.78, 1.53], "volume_change_per_unit_strain": 1.85, "band_gap_eV": [7.834, 7.768, 7.702, 7.633, 7.55], "rise_of_the_valence_top_beyond_its_mean_slope_meV": [-1, -1, 0, 4, 21], "charge_0": {"change_in_formation_energy_meV": [12, 6, 0, -7, -15], "mean_distance_from_Sn_to_its_3_nearest_O_Å": [1.948, 1.948, 1.948, 1.948, 1.948], "mean_distance_from_an_empty_site_of_O_to_its_neighbours_Å": [1.362, 1.357, 1.352, 1.347, 1.342]}, "charge_-1": {"change_in_formation_energy_meV": [79, 39, 0, -41, -95], "mean_distance_from_Sn_to_its_3_nearest_O_Å": [2.033, 2.034, 2.035, 2.037, 2.039], "mean_distance_from_an_empty_site_of_O_to_its_neighbours_Å": [1.386, 1.388, 1.39, 1.391, 1.393]}, "(0/-1)_above_the_valence_band_eV": [6.452, 6.418, 6.385, 6.351, 6.305]}, "uniaxial_stress_along_[1 0 0]_unless_another_is_named": {"strain_%": [-1.0, 0.0, 1.0], "stress_GPa": [-0.8, 0.0, 0.8], "volume_change_per_unit_strain": 0.89, "band_gap_eV": [7.733, 7.702, 7.657], "rise_of_the_valence_top_beyond_its_mean_slope_meV": [0, 0, 13], "charge_0": {"direction": ["[1 0 0]", null, "[0 1 0]"], "change_in_formation_energy_meV": [-3, 0, -20], "mean_distance_from_Sn_to_its_3_nearest_O_Å": [1.948, 1.948, 1.948], "mean_distance_from_an_empty_site_of_O_to_its_neighbours_Å": [1.356, 1.352, 1.35]}, "charge_-1": {"direction": ["[1 1 0]", null, "[1 0 0]"], "change_in_formation_energy_meV": [3, 0, -62], "mean_distance_from_Sn_to_its_3_nearest_O_Å": [2.034, 2.035, 2.036], "mean_distance_from_an_empty_site_of_O_to_its_neighbours_Å": [1.391, 1.39, 1.389]}, "(0/-1)_above_the_valence_band_eV": [6.391, 6.385, 6.343]}}, "run_times": ["HSE06 relaxation and search for lower states of the perfect supercell, in the DFT code (144 atoms): 24 s on one H200.", "HSE06 relaxation and search for lower states, in the DFT code, 2 runs (143 atoms): 26 to 28 s each on one H100.", "HSE06 relaxations and searches for lower states under strain of the perfect supercell, in the DFT code, 2 runs (144 atoms): 36 to 37 s each on one H100.", "HSE06 relaxations and searches for lower states under strain of the perfect supercell, in the DFT code, 3 runs (144 atoms): 38 to 68 s each on one H200.", "HSE06 relaxations and searches for lower states under strain, in the DFT code, 2 runs (143 atoms): 132 to 157 s each on one H100.", "DD-r²SCAN relaxation and search for lower states of the perfect supercell, in the DFT code (144 atoms): 47 s on one H200.", "DD-r²SCAN relaxation and search for lower states, in the DFT code, 2 runs (143 atoms): 36 to 44 s each on one H100.", "r²SCAN relaxation and search for lower states of the perfect supercell, in the DFT code (144 atoms): 97 s on 8 vCPUs (AMD EPYC).", "r²SCAN relaxation and search for lower states, in the DFT code, 2 runs (143 atoms): 136 to 368 s each on 8 vCPUs (AMD EPYC 9755)."]}